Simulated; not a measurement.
{"material": "R3m InSe(0001) on Cmcm CaSO₄(100)", "family": "junctions of semiconductors and insulators", "design": {"substrate": "CaSO4", "film": "InSe R3m", "fit": 1}, "method": "One abrupt interface between two stoichiometric slabs in vacuum, at 0 K, with the film strained to the substrate. Indices are on the axes of each space group's standard setting. Each crystal was relaxed beforehand in r²SCAN+rVV10 in VASP. The learned potential PET-MAD ranked its faces and endings, and with D3 chose the arrangement, and but for magnetic metals and some other magnets set the film's thinning and inner displacements and each slab's far face, which DFT holds as they are. r²SCAN+rVV10 in our DFT code (PAW, 480 eV, dipole correction) relaxed up to 6 Å on each side of the interface, and the same atoms of each slab alone, for up to three pairs of endings. The values are those of the pair with the highest work of separation less the cost of its two cuts, which is the potential's less what the bare slabs gain in DFT. Band edges are those of the unstrained bulk crystals in HSE06, plus any spin–orbit shift from r²SCAN in VASP, lined up by the atoms' potentials in each slab's middle, and followed to the interface along any field there.", "check_against_measurements": {"summary": "The valence offsets were compared with published measurements on 103 pairs, whatever face was measured, and the conduction offsets on 40, many of them derived from measured gaps. They were 0.91 and 0.93 eV off (root mean square). Half of the valence offsets were within 0.38 eV, but 19 missed by over 1 eV, and the worst by 3.9 eV. Sorted afterwards, those with a face that is said to be made neutral by a partly filled plane, or with a warning of a field, did no better than predicting no change, and those with a gap of over 6 eV were about 1.2 eV off. The work and the dipole are unchecked. About a fifth of the library was added after this comparison: most of its magnets, ordered alloys and semimetals, every crystal of over 24 atoms, and those with Pr, Nd or a noble gas.", "properties": {"valence offset": {"bar": "missed, with a mean error in a change of 0.92 eV, against a bar of 0.35 and 1.76 for predicting no change", "least_change_taken_as_resolved": "0.95 eV"}, "conduction offset": {"bar": "missed, with a mean error in a change of 0.70 eV, against a bar of 0.35 and 1.42 for predicting no change", "least_change_taken_as_resolved": "0.95 eV"}}}, "known_limit": "Our DFT code often warns that a k-mesh, which is shifted off Γ, lacks the crystal's symmetry. For 107 bulk crystals with that warning, the HSE06 gaps were within 0.1 eV of VASP's. Its effect on the slabs is untested.", "warnings": ["Nothing tests whether the two crystals would react, or whether this interface could be grown. Other faces, endings or oxygen contents can give very different values."], "substrate": {"formula": "CaSO4", "space_group": "Cmcm", "lattice_lengths_A": [6.945, 6.18, 6.971], "face": "(100)", "cells_in_the_ending": 1, "outer_planes_before_relaxing": "O₂, Ca₂S₂O₄ at 1.2 Å, O₂ at 2.4 Å", "hse06_gap_eV": 8.22, "r2scan_rvv10_gap_without_spin_orbit_coupling_eV": 6.95, "spin_orbit_coupling_included": false, "bare_ionisation_energy_eV": 8.83, "bare_electron_affinity_eV": 0.61}, "film": {"formula": "InSe", "space_group": "R3m", "lattice_lengths_A": [4.022, 4.022, 25.297], "face": "(0001)", "cells_in_the_ending": 1, "outer_planes_before_relaxing": "Se, In at 1.3 Å", "note": "The lattice lengths are the unstrained crystal's, and the bare levels the strained film's.", "hse06_gap_eV": 1.12, "r2scan_rvv10_gap_without_spin_orbit_coupling_eV": 0.8, "spin_orbit_coupling_included": true, "bare_ionisation_energy_eV": 5.69, "bare_electron_affinity_eV": 4.57}, "fit": "6 cells of InSe(0001) on 2 of CaSO₄(100), with [10-10] along [001], in 86.2 Å² and 216 atoms; the film is strained by +2.4% and +0.1% in the plane and −0.7% along its normal", "values": {"valence_offset_eV": 3.09, "conduction_offset_eV": -4.01, "work_of_separation_J_per_m2": 0.23, "shortest_distance_across_A": 3.14, "interface_dipole_eV": -0.05, "alignment": "straddling (type I), with the lower conduction edge in InSe and the higher valence edge in InSe"}, "standard_errors": {}, "definitions": {"valence_offset_eV": "The film's valence edge less the substrate's.", "conduction_offset_eV": "The film's conduction edge less the substrate's.", "work_of_separation_J_per_m2": "The energy to part the interface into two relaxed slabs, with the film still strained.", "shortest_distance_across_A": "The shortest distance between an atom of the substrate and one of the film.", "interface_dipole_eV": "How far joining raises the film's levels against the substrate's, from where a common vacuum level puts them."}, "search": ["the learned potential PET-MAD, with D3's dispersion, relaxed 32 placings, and has a work of separation of 0.26 J/m² for this one", "CaSO₄ ends, before relaxing and in one cell of its face, in O₂, Ca₂S₂O₄ at 1.2 Å, O₂ at 2.4 Å", "InSe ends, before relaxing and in one cell of its face, in Se, In at 1.3 Å"], "other_endings": [], "bonding": "shortest distance across 3.14 Å (Se–O, the film's atom first); contacts within 1.17 times their covalent radii and 0.7 Å of both atoms' shortest: none", "structure": {"cell_A": [[0.0, 6.971, 0.0], [-12.36, 0.0, 0.0], [0.0, 0.0, 57.6]], "symbols": "O O Ca Ca S S O O O O O O O O Ca Ca S S O O O O O O O O Ca Ca S S O O O O O O O O Ca Ca S S O O O O O O O O Ca Ca S S O O O O O O O O Ca Ca S S O O O O O O O O Ca Ca S S O O O O O O O O Ca Ca S S O O O O O O O O Ca Ca S S O O O O O O O O Ca Ca S S O O O O O O O O Ca Ca S S O O O O O O O O Ca Ca S S O O O O O O Se In In Se Se In In Se Se In In Se Se In In Se Se In In Se Se In In Se Se In In Se Se In In Se Se In In Se Se In In Se Se In In Se Se In In Se Se In In Se Se In In Se Se In In Se Se In In Se Se In In Se Se In In Se", "substrate_atoms": 144, "positions_from_the_learned_potential_A": [[-12.31, 5.23, 6.72], [-6.23, 1.75, 6.72], [-2.11, 1.74, 7.96], [-4.07, 5.23, 7.96], [-5.25, 1.75, 7.79], [-0.93, 5.23, 7.79], [-1.85, 4.06, 7.73], [-4.33, 2.92, 7.73], [-4.33, 0.57, 7.73], [-1.85, 6.4, 7.73], [-5.99, 1.74, 9.08], [-0.18, 5.23, 9.08], [-3.15, 5.23, 10.17], [-3.03, 1.74, 10.17], [-5.26, 1.74, 11.35], [-0.92, 5.23, 11.35], [-2.15, 1.74, 11.36], [-4.03, 5.23, 11.36], [-4.91, 4.05, 11.35], [-1.27, 2.93, 11.35], [-1.27, 0.56, 11.35], [-4.91, 6.41, 11.36], [-3.02, 1.74, 12.56], [-3.16, 5.23, 12.56], [-0.07, 5.23, 13.65], [-6.11, 1.74, 13.65], [-2.17, 1.74, 14.84], [-4.01, 5.23, 14.84], [-5.24, 1.74, 14.84], [-0.94, 5.23, 14.84], [-1.82, 4.05, 14.84], [-4.36, 2.92, 14.84], [-4.36, 0.56, 14.84], [-1.82, 6.41, 14.84], [-6.11, 1.74, 16.03], [-0.07, 5.23, 16.03], [-3.16, 5.23, 17.12], [-3.02, 1.74, 17.12], [-5.26, 1.74, 18.31], [-0.92, 5.23, 18.31], [-2.15, 1.74, 18.31], [-4.03, 5.23, 18.31], [-4.91, 4.05, 18.31], [-1.27, 2.92, 18.31], [-1.27, 0.56, 18.31], [-4.91, 6.41, 18.31], [-3.02, 1.74, 19.5], [-3.16, 5.23, 19.5], [-0.07, 5.23, 20.6], [-6.11, 1.74, 20.6], [-2.17, 1.75, 21.78], [-4.01, 5.22, 21.78], [-5.25, 1.74, 21.79], [-0.93, 5.23, 21.79], [-1.82, 4.05, 21.81], [-4.37, 2.92, 21.81], [-4.36, 0.56, 21.8], [-1.82, 6.41, 21.8], [-6.13, 1.73, 22.98], [-0.05, 5.24, 22.98], [-3.27, 5.17, 24.06], [-2.9, 1.8, 24.06], [-5.22, 1.75, 25.18], [-0.97, 5.21, 25.18], [-2.16, 1.71, 25.35], [-4.02, 5.25, 25.35], [-4.91, 4.06, 25.51], [-1.27, 2.9, 25.52], [-1.22, 0.56, 25.33], [-4.96, 6.4, 25.33], [-3.15, 1.61, 26.41], [-3.03, 5.35, 26.41], [-6.13, 5.23, 6.72], [-0.05, 1.75, 6.72], [-8.29, 1.74, 7.96], [-10.25, 5.23, 7.96], [-11.43, 1.75, 7.79], [-7.11, 5.23, 7.79], [-8.03, 4.06, 7.73], [-10.51, 2.92, 7.73], [-10.51, 0.57, 7.73], [-8.03, 6.4, 7.73], [-12.17, 1.74, 9.08], [-6.36, 5.23, 9.08], [-9.33, 5.23, 10.17], [-9.21, 1.74, 10.17], [-11.44, 1.74, 11.35], [-7.1, 5.23, 11.35], [-8.33, 1.74, 11.36], [-10.21, 5.23, 11.36], [-11.09, 4.05, 11.35], [-7.45, 2.93, 11.35], [-7.45, 0.56, 11.35], [-11.09, 6.41, 11.36], [-9.2, 1.74, 12.56], [-9.34, 5.23, 12.56], [-6.25, 5.23, 13.65], [-12.29, 1.74, 13.65], [-8.35, 1.74, 14.84], [-10.19, 5.23, 14.84], [-11.42, 1.74, 14.84], [-7.12, 5.23, 14.84], [-8.0, 4.05, 14.84], [-10.54, 2.92, 14.84], [-10.54, 0.56, 14.84], [-8.0, 6.41, 14.84], [-12.29, 1.74, 16.03], [-6.25, 5.23, 16.03], [-9.34, 5.23, 17.12], [-9.2, 1.74, 17.12], [-11.44, 1.74, 18.31], [-7.1, 5.23, 18.31], [-8.33, 1.74, 18.31], [-10.21, 5.23, 18.31], [-11.09, 4.05, 18.31], [-7.45, 2.92, 18.31], [-7.45, 0.56, 18.31], [-11.09, 6.41, 18.31], [-9.2, 1.74, 19.5], [-9.34, 5.23, 19.5], [-6.25, 5.23, 20.6], [-12.29, 1.74, 20.6], [-8.36, 1.74, 21.78], [-10.19, 5.23, 21.78], [-11.43, 1.75, 21.79], [-7.12, 5.22, 21.79], [-8.0, 4.04, 21.8], [-10.54, 2.93, 21.8], [-10.55, 0.56, 21.81], [-8.0, 6.41, 21.81], [-12.31, 1.76, 22.98], [-6.23, 5.21, 22.98], [-9.45, 5.28, 24.06], [-9.08, 1.68, 24.07], [-11.4, 1.73, 25.18], [-7.15, 5.24, 25.18], [-8.34, 1.76, 25.35], [-10.2, 5.2, 25.35], [-11.14, 4.04, 25.32], [-7.4, 2.92, 25.33], [-7.44, 0.58, 25.52], [-11.1, 6.38, 25.52], [-9.33, 1.87, 26.41], [-9.21, 5.09, 26.41], [-5.11, 2.3, 50.88], [-3.05, 1.16, 49.64], [-3.06, 1.15, 46.84], [-7.18, 5.78, 45.6], [-3.06, 1.14, 42.5], [-5.12, 6.97, 41.26], [-5.12, 6.96, 38.47], [-3.06, 1.14, 37.23], [-5.12, 6.95, 34.13], [-3.06, 5.82, 32.87], [-1.0, 2.32, 30.1], [-5.13, 6.97, 28.85], [-9.23, 2.3, 50.88], [-7.17, 1.16, 49.64], [-7.18, 1.15, 46.84], [-11.3, 5.78, 45.6], [-7.18, 1.14, 42.5], [-9.24, 6.97, 41.26], [-9.24, 6.96, 38.47], [-7.18, 1.14, 37.23], [-9.24, 6.95, 34.13], [-7.17, 5.81, 32.89], [-5.11, 2.33, 30.1], [-9.23, 6.95, 28.91], [-7.17, 5.79, 50.88], [-5.11, 4.65, 49.64], [-5.12, 4.64, 46.84], [-9.24, 2.3, 45.6], [-5.12, 4.63, 42.5], [-7.18, 3.48, 41.26], [-7.18, 3.48, 38.47], [-5.12, 4.62, 37.23], [-7.18, 3.47, 34.13], [-5.12, 2.32, 32.89], [-3.06, 5.82, 30.07], [-7.16, 3.48, 28.85], [-0.99, 2.3, 50.88], [-11.3, 1.16, 49.64], [-11.3, 1.15, 46.84], [-3.06, 5.78, 45.6], [-11.3, 1.14, 42.5], [-1.0, 6.97, 41.26], [-1.0, 6.96, 38.47], [-11.3, 1.14, 37.23], [-1.0, 6.95, 34.13], [-11.3, 5.8, 32.89], [-9.23, 2.33, 30.07], [-0.98, 6.95, 28.85], [-11.29, 5.79, 50.88], [-9.23, 4.65, 49.64], [-9.24, 4.64, 46.84], [-1.0, 2.3, 45.6], [-9.24, 4.63, 42.5], [-11.3, 3.48, 41.26], [-11.3, 3.48, 38.47], [-9.24, 4.62, 37.23], [-11.3, 3.47, 34.13], [-9.24, 2.33, 32.87], [-7.17, 5.82, 30.11], [-11.31, 3.46, 28.85], [-3.05, 5.79, 50.88], [-0.99, 4.65, 49.64], [-1.0, 4.64, 46.84], [-5.12, 2.3, 45.6], [-1.0, 4.63, 42.5], [-3.06, 3.48, 41.26], [-3.06, 3.48, 38.47], [-1.0, 4.62, 37.23], [-3.06, 3.47, 34.13], [-0.99, 2.32, 32.89], [-11.29, 5.8, 30.1], [-3.05, 3.46, 28.91]], "relaxed_positions_A": [[-12.31, 5.23, 6.72], [-6.23, 1.75, 6.72], [-2.11, 1.74, 7.96], [-4.07, 5.23, 7.96], [-5.25, 1.75, 7.79], [-0.93, 5.23, 7.79], [-1.85, 4.06, 7.73], [-4.33, 2.92, 7.73], [-4.33, 0.57, 7.73], [-1.85, 6.4, 7.73], [-5.99, 1.74, 9.08], [-0.18, 5.23, 9.08], [-3.15, 5.23, 10.17], [-3.03, 1.74, 10.17], [-5.26, 1.74, 11.35], [-0.92, 5.23, 11.35], [-2.15, 1.74, 11.36], [-4.03, 5.23, 11.36], [-4.91, 4.05, 11.35], [-1.27, 2.93, 11.35], [-1.27, 0.56, 11.35], [-4.91, 6.41, 11.36], [-3.02, 1.74, 12.56], [-3.16, 5.23, 12.56], [-0.07, 5.23, 13.65], [-6.11, 1.74, 13.65], [-2.17, 1.74, 14.84], [-4.01, 5.23, 14.84], [-5.24, 1.74, 14.84], [-0.94, 5.23, 14.84], [-1.82, 4.05, 14.84], [-4.36, 2.92, 14.84], [-4.36, 0.56, 14.84], [-1.82, 6.41, 14.84], [-6.11, 1.74, 16.03], [-0.07, 5.23, 16.03], [-3.16, 5.23, 17.12], [-3.02, 1.74, 17.12], [-5.26, 1.74, 18.31], [-0.92, 5.23, 18.31], [-2.15, 1.74, 18.31], [-4.03, 5.23, 18.31], [-4.91, 4.05, 18.31], [-1.27, 2.92, 18.31], [-1.27, 0.56, 18.31], [-4.91, 6.41, 18.31], [-3.02, 1.74, 19.5], [-3.16, 5.23, 19.5], [-0.07, 5.23, 20.6], [-6.11, 1.74, 20.6], [-2.16, 1.75, 21.8], [-4.02, 5.22, 21.8], [-5.24, 1.74, 21.79], [-0.94, 5.23, 21.79], [-1.83, 4.05, 21.79], [-4.35, 2.92, 21.79], [-4.35, 0.56, 21.79], [-1.83, 6.41, 21.79], [-6.11, 1.73, 22.98], [-0.07, 5.24, 22.98], [-3.27, 5.16, 24.05], [-2.91, 1.8, 24.05], [-5.21, 1.75, 25.21], [-0.97, 5.21, 25.21], [-2.15, 1.71, 25.33], [-4.03, 5.25, 25.33], [-4.92, 4.06, 25.48], [-1.25, 2.89, 25.49], [-1.22, 0.55, 25.29], [-4.96, 6.4, 25.3], [-3.13, 1.6, 26.4], [-3.04, 5.35, 26.4], [-6.13, 5.23, 6.72], [-0.05, 1.75, 6.72], [-8.29, 1.74, 7.96], [-10.25, 5.23, 7.96], [-11.43, 1.75, 7.79], [-7.11, 5.23, 7.79], [-8.03, 4.06, 7.73], [-10.51, 2.92, 7.73], [-10.51, 0.57, 7.73], [-8.03, 6.4, 7.73], [-12.17, 1.74, 9.08], [-6.36, 5.23, 9.08], [-9.33, 5.23, 10.17], [-9.21, 1.74, 10.17], [-11.44, 1.74, 11.35], [-7.1, 5.23, 11.35], [-8.33, 1.74, 11.36], [-10.21, 5.23, 11.36], [-11.09, 4.05, 11.35], [-7.45, 2.93, 11.35], [-7.45, 0.56, 11.35], [-11.09, 6.41, 11.36], [-9.2, 1.74, 12.56], [-9.34, 5.23, 12.56], [-6.25, 5.23, 13.65], [-12.29, 1.74, 13.65], [-8.35, 1.74, 14.84], [-10.19, 5.23, 14.84], [-11.42, 1.74, 14.84], [-7.12, 5.23, 14.84], [-8.0, 4.05, 14.84], [-10.54, 2.92, 14.84], [-10.54, 0.56, 14.84], [-8.0, 6.41, 14.84], [-12.29, 1.74, 16.03], [-6.25, 5.23, 16.03], [-9.34, 5.23, 17.12], [-9.2, 1.74, 17.12], [-11.44, 1.74, 18.31], [-7.1, 5.23, 18.31], [-8.33, 1.74, 18.31], [-10.21, 5.23, 18.31], [-11.09, 4.05, 18.31], [-7.45, 2.92, 18.31], [-7.45, 0.56, 18.31], [-11.09, 6.41, 18.31], [-9.2, 1.74, 19.5], [-9.34, 5.23, 19.5], [-6.25, 5.23, 20.6], [-12.29, 1.74, 20.6], [-8.34, 1.74, 21.8], [-10.2, 5.23, 21.8], [-11.42, 1.75, 21.79], [-7.12, 5.22, 21.79], [-8.01, 4.04, 21.79], [-10.53, 2.93, 21.79], [-10.53, 0.56, 21.79], [-8.01, 6.41, 21.79], [-12.29, 1.75, 22.98], [-6.25, 5.21, 22.98], [-9.45, 5.28, 24.05], [-9.09, 1.67, 24.05], [-11.39, 1.72, 25.21], [-7.15, 5.23, 25.21], [-8.33, 1.76, 25.33], [-10.21, 5.19, 25.33], [-11.14, 4.04, 25.29], [-7.4, 2.92, 25.3], [-7.44, 0.58, 25.48], [-11.11, 6.37, 25.49], [-9.31, 1.86, 26.4], [-9.22, 5.09, 26.4], [-5.11, 2.31, 50.9], [-3.05, 1.17, 49.65], [-3.06, 1.16, 46.86], [-7.18, 5.79, 45.62], [-3.06, 1.15, 42.52], [-5.12, 6.98, 41.28], [-5.12, 6.97, 38.49], [-3.06, 1.14, 37.24], [-5.12, 6.96, 34.15], [-3.06, 5.83, 32.89], [-1.0, 2.32, 30.14], [-5.14, 6.98, 28.87], [-9.23, 2.31, 50.9], [-7.17, 1.17, 49.65], [-7.18, 1.16, 46.86], [-11.3, 5.79, 45.62], [-7.18, 1.15, 42.52], [-9.24, 6.98, 41.28], [-9.24, 6.97, 38.49], [-7.18, 1.14, 37.24], [-9.24, 6.96, 34.15], [-7.17, 5.81, 32.92], [-5.12, 2.34, 30.15], [-9.24, 6.95, 28.94], [-7.17, 5.8, 50.9], [-5.11, 4.65, 49.65], [-5.12, 4.65, 46.86], [-9.24, 2.3, 45.62], [-5.12, 4.63, 42.52], [-7.18, 3.49, 41.28], [-7.18, 3.48, 38.49], [-5.12, 4.63, 37.24], [-7.18, 3.47, 34.15], [-5.12, 2.33, 32.92], [-3.06, 5.83, 30.09], [-7.15, 3.49, 28.86], [-0.99, 2.31, 50.9], [-11.29, 1.17, 49.65], [-11.3, 1.16, 46.86], [-3.06, 5.79, 45.62], [-11.3, 1.15, 42.52], [-1.0, 6.98, 41.28], [-1.0, 6.97, 38.49], [-11.3, 1.14, 37.24], [-1.0, 6.96, 34.15], [-11.3, 5.81, 32.92], [-9.23, 2.34, 30.09], [-0.97, 6.95, 28.86], [-11.29, 5.8, 50.9], [-9.23, 4.65, 49.65], [-9.24, 4.65, 46.86], [-1.0, 2.3, 45.62], [-9.24, 4.63, 42.52], [-11.3, 3.49, 41.28], [-11.3, 3.48, 38.49], [-9.24, 4.63, 37.24], [-11.3, 3.47, 34.15], [-9.24, 2.34, 32.89], [-7.17, 5.82, 30.15], [-11.32, 3.46, 28.86], [-3.05, 5.8, 50.9], [-0.99, 4.65, 49.65], [-1.0, 4.65, 46.86], [-5.12, 2.3, 45.62], [-1.0, 4.63, 42.52], [-3.06, 3.49, 41.28], [-3.06, 3.48, 38.49], [-1.0, 4.63, 37.24], [-3.06, 3.47, 34.15], [-0.99, 2.33, 32.92], [-11.3, 5.8, 30.13], [-3.06, 3.47, 28.94]], "largest_force_eV_per_A": 0.049}, "run_times": ["structure search with the learned potential PET-MAD and D3 (216 atoms): 711 s on 16 vCPUs (AMD EPYC).", "r²SCAN+rVV10 potentials and edges of a bulk crystal in our DFT code, 2 runs (4 to 12 atoms): 5 to 8 s each on 16 vCPUs (AMD EPYC, Intel Xeon).", "HSE06 band edges of a bulk crystal in our DFT code, 2 runs (4 to 12 atoms): 8 to 13 s each on 16 vCPUs (AMD EPYC).", "r²SCAN+rVV10 relaxation of a slab in our DFT code, 3 runs (72 to 216 atoms): 78 to 510 s each on 16 vCPUs (AMD EPYC, Intel Xeon).", "r²SCAN+rVV10 single point of a slab in our DFT code, 3 runs (72 to 216 atoms): 61 to 311 s each on 16 vCPUs (AMD EPYC)."]}